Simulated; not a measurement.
{"material": "Fm-3m InTe(111) on Pnma Sn₂S₃(001)", "family": "metals on semiconductors and insulators", "design": {"substrate": "Sn2S3", "film": "InTe", "fit": 1}, "method": "One abrupt interface between two stoichiometric slabs in vacuum, at 0 K, with the film strained to the substrate. Indices are on the axes of each space group's standard setting. Each crystal was relaxed beforehand in r²SCAN+rVV10 in VASP. The learned potential PET-MAD ranked its faces and endings, and with D3 chose the arrangement, and but for magnetic metals and some other magnets set the film's thinning and inner displacements and each slab's far face, which DFT holds as they are. r²SCAN+rVV10 in our DFT code (PAW, 480 eV, dipole correction) relaxed up to 6 Å on each side of the interface, and the same atoms of each slab alone, for up to three pairs of endings. The values are those of the pair with the highest work of separation less the cost of its two cuts, which is the potential's less what the bare slabs gain in DFT. Band edges are those of the unstrained bulk crystals in HSE06, plus any spin–orbit shift from r²SCAN in VASP, lined up by the atoms' potentials in each slab's middle, and followed to the interface along any field there.", "check_against_measurements": {"summary": "The barriers were compared with published measurements on 249 pairs, whatever face was measured and with a pair's two barriers related by its measured gap, and were 0.45 eV off for electrons and 0.53 for holes (root mean square), with the largest misses on wide gaps. Their differences between two substrates under one metal beat predicting none, though for electrons only narrowly without the gaps of over 5 eV, but those between two metals on one substrate didn't: they were 0.44 eV off against 0.38, though 70% of those measured at 0.2 eV or more had the right sign. The works were compared with those of 62 pairs, mostly from liquid drops on ceramics or glass and then raised by 28% (the median by which the solid metals' calculated surface energies exceed their liquids' measured surface tensions), and were 0.76 J/m² too high on average, most of all on nitrides, SiC and diamond, and their differences were worse than predicting none (1.04 against 0.54 J/m²). The dipole is unchecked. Where two metals' barriers were calculated to differ by 0.65 eV or more, the measured difference was typically a third of that, so a ranking of metals is the calculation's, and may not hold in real contacts. The 25 electron barriers that were calculated at 0.6 eV or less, with 1.5 eV or more for holes, were 0.5 eV too low on average. About a fifth of the library was added after this comparison: most of its magnets, ordered alloys and semimetals, every crystal of over 24 atoms, and those with Pr, Nd or a noble gas. Eleven electron barriers with those metals, seven of them Cr's, were then 0.77 eV off, or 0.43 without Cr on BN, which was 2.2 eV too low. Three more were stopped unfinished.", "properties": {"electron barrier": {"bar": "missed, with an error in a change of substrate of 0.63 eV, against a bar of 0.40 and 1.31 for predicting no change", "least_change_taken_as_resolved": "0.65 eV"}, "hole barrier": {"bar": "missed, with an error in a change of substrate of 0.80 eV, against a bar of 0.40 and 1.71 for predicting no change", "least_change_taken_as_resolved": "0.8 eV"}}, "failed": {"a barrier's change between two metals on one substrate": "an error of 0.44 eV, against a bar of 0.40 and 0.38 for predicting no change", "work of separation": "an error in a change of 1.04 J/m², against a bar of 0.45 and 0.54 for predicting no change"}}, "known_limit": "Against measurements of liquid metals on crystals with a gap, this method's works of separation did worse than predicting no change. They are those of ideal, clean faces, and can be many times the measured ones, above all on diamond, SiC and nitrides.", "warnings": ["Nothing tests how far the two crystals would react in time, or whether this interface could be grown. Other faces, endings or oxygen contents can give very different values."], "substrate": {"formula": "Sn2S3", "space_group": "Pnma", "lattice_lengths_A": [8.954, 3.755, 14.103], "face": "(001)", "cells_in_the_ending": 1, "outer_planes_before_relaxing": "S, Sn at 0.6 Å, S at 1.5 Å, Sn at 2.3 Å", "on_the_relaxed_bare_face": "each element's outermost atom lies at a depth of 0.0 Å for S and 0.7 Å for Sn", "hse06_gap_eV": 1.22, "r2scan_rvv10_gap_without_spin_orbit_coupling_eV": 0.81, "spin_orbit_coupling_included": true, "bare_ionisation_energy_eV": 5.61, "bare_electron_affinity_eV": 4.39}, "film": {"formula": "InTe", "space_group": "Fm-3m", "lattice_lengths_A": [6.197, 6.197, 6.197], "face": "(111)", "cells_in_the_ending": 1, "outer_planes_before_relaxing": "In, Te at 1.8 Å", "on_the_relaxed_bare_face": "each element's outermost atom lies at a depth of 0.0 Å for In and 1.9 Å for Te", "note": "The lattice lengths are the unstrained crystal's, and the bare levels the strained film's.", "bare_work_function_eV": 4.12}, "fit": "4 cells of InTe(111) on 2 of Sn₂S₃(001), with [1-21] along [010], in 67.3 Å² and 112 atoms; the film is strained by +2.2% and −1.1% in the plane and −0.5% along its normal", "values": {"electron_barrier_eV": 0.33, "hole_barrier_eV": 0.9, "work_of_separation_J_per_m2": 0.35, "shortest_distance_across_A": 2.56, "interface_dipole_eV": -0.6}, "standard_errors": {}, "definitions": {"electron_barrier_eV": "The substrate's conduction edge less the Fermi level.", "hole_barrier_eV": "The Fermi level less the substrate's valence edge.", "work_of_separation_J_per_m2": "The energy to part the interface into two relaxed slabs, with the film still strained.", "shortest_distance_across_A": "The shortest distance between an atom of the substrate and one of the film.", "interface_dipole_eV": "How far joining raises the film's levels against the substrate's, from where a common vacuum level puts them."}, "search": ["the learned potential PET-MAD, with D3's dispersion, relaxed 32 placings of 2 pairs of endings, and has a work of separation of 0.44 J/m² for this one", "Sn₂S₃ ends, before relaxing and in one cell of its face, in S, Sn at 0.6 Å, S at 1.5 Å, Sn at 2.3 Å", "InTe ends, before relaxing and in one cell of its face, in In, Te at 1.8 Å"], "other_endings": ["in the same DFT with InTe ending in Te, In at 1.8 Å, which ranks 0.13 J/m² behind: electron barrier 0.70 eV, hole barrier 0.52 eV, dipole −0.11 eV and work of separation 0.23 J/m², with a bare work function of 4.98 eV for InTe and Te–Sn nearest across (its joined cell's furthest atom, of In, moved 0.41 Å)"], "bonding": "shortest distance across 2.56 Å (In–S, the film's atom first); contacts within 1.17 times their covalent radii and 0.7 Å of both atoms' shortest: In–S 1.5 per nm² at 2.56 Å, In–Sn 1.5 per nm² at 3.24 Å", "structure": {"cell_A": [[7.51, 0.0, 0.0], [0.0, 8.954, 0.0], [0.0, 0.0, 56.0]], "symbols": "S Sn S Sn S S Sn S Sn S S Sn S Sn S S Sn S Sn S S Sn S Sn S S Sn S Sn S S Sn S Sn S S Sn S Sn S S Sn S Sn S S Sn S Sn S S Sn S Sn S S Sn S Sn S S Sn S Sn S S Sn S Sn S S Sn S Sn S S Sn S Sn S Te In Te In Te In Te In Te In Te In Te In Te In Te In Te In Te In Te In Te In Te In Te In Te In", "substrate_atoms": 80, "positions_from_the_learned_potential_A": [[2.81, 7.04, 7.32], [0.94, 8.74, 8.04], [0.93, 4.22, 8.79], [2.81, 5.85, 9.53], [2.81, 1.44, 10.3], [0.94, 7.45, 10.33], [0.94, 3.03, 11.05], [2.82, 4.66, 11.82], [2.82, 0.17, 12.7], [0.94, 1.92, 13.32], [0.94, 6.39, 14.38], [2.82, 4.65, 15.0], [2.82, 0.18, 15.88], [0.94, 7.49, 16.64], [0.94, 3.02, 17.32], [2.82, 5.93, 17.43], [2.82, 1.46, 18.11], [0.94, 8.78, 18.88], [0.94, 4.31, 19.75], [2.82, 2.56, 20.37], [2.82, 7.04, 21.44], [0.94, 8.78, 22.05], [0.94, 4.3, 22.93], [2.82, 5.94, 23.7], [2.82, 1.45, 24.37], [0.94, 7.5, 24.48], [0.94, 3.01, 25.16], [2.82, 4.65, 25.93], [2.82, 0.17, 26.8], [0.94, 1.92, 27.42], [0.94, 6.39, 28.49], [2.82, 4.65, 29.11], [2.82, 0.21, 29.99], [0.94, 7.54, 30.72], [0.95, 2.99, 31.42], [2.81, 5.96, 31.57], [2.82, 1.37, 32.24], [0.94, 8.74, 33.06], [0.88, 4.57, 33.53], [2.79, 2.84, 34.45], [6.57, 7.04, 7.32], [4.69, 8.74, 8.04], [4.69, 4.22, 8.79], [6.57, 5.85, 9.53], [6.57, 1.44, 10.3], [4.69, 7.45, 10.33], [4.69, 3.03, 11.05], [6.57, 4.66, 11.82], [6.57, 0.17, 12.7], [4.69, 1.92, 13.32], [4.69, 6.39, 14.38], [6.57, 4.65, 15.0], [6.57, 0.18, 15.88], [4.69, 7.49, 16.64], [4.69, 3.02, 17.32], [6.57, 5.93, 17.43], [6.57, 1.46, 18.11], [4.69, 8.78, 18.88], [4.69, 4.31, 19.75], [6.57, 2.56, 20.37], [6.57, 7.04, 21.44], [4.69, 8.78, 22.05], [4.69, 4.3, 22.93], [6.57, 5.94, 23.7], [6.57, 1.45, 24.37], [4.69, 7.5, 24.48], [4.69, 3.01, 25.16], [6.57, 4.65, 25.93], [6.57, 0.17, 26.8], [4.69, 1.92, 27.42], [4.69, 6.39, 28.49], [6.57, 4.65, 29.11], [6.56, 0.22, 30.01], [4.69, 7.53, 30.73], [4.66, 3.02, 31.43], [6.57, 5.94, 31.58], [6.57, 1.42, 32.26], [4.69, 8.75, 33.08], [4.69, 4.52, 33.56], [6.54, 2.8, 34.41], [4.61, 0.38, 48.68], [3.39, 7.1, 47.31], [5.63, 7.13, 45.2], [4.42, 0.41, 43.54], [3.17, 7.13, 41.76], [5.78, 7.13, 39.98], [4.44, 0.28, 37.89], [3.05, 7.11, 35.79], [4.61, 4.86, 48.68], [3.39, 2.62, 47.31], [5.63, 2.65, 45.2], [4.42, 4.89, 43.54], [3.17, 2.65, 41.76], [5.68, 2.64, 39.95], [4.43, 4.99, 37.97], [3.27, 2.63, 36.92], [0.86, 2.62, 48.68], [7.14, 0.38, 47.31], [1.87, 0.41, 45.2], [0.67, 2.65, 43.54], [6.93, 0.41, 41.76], [1.99, 0.39, 39.98], [0.7, 2.64, 38.12], [7.08, 0.36, 36.1], [0.86, 7.1, 48.68], [7.14, 4.86, 47.31], [1.87, 4.89, 45.2], [0.67, 7.13, 43.54], [6.93, 4.89, 41.76], [1.95, 4.92, 39.97], [0.81, 7.16, 38.24], [7.09, 5.03, 36.46]], "relaxed_positions_A": [[2.81, 7.04, 7.32], [0.94, 8.74, 8.04], [0.93, 4.22, 8.79], [2.81, 5.85, 9.53], [2.81, 1.44, 10.3], [0.94, 7.45, 10.33], [0.94, 3.03, 11.05], [2.82, 4.66, 11.82], [2.82, 0.17, 12.7], [0.94, 1.92, 13.32], [0.94, 6.39, 14.38], [2.82, 4.65, 15.0], [2.82, 0.18, 15.88], [0.94, 7.49, 16.64], [0.94, 3.02, 17.32], [2.82, 5.93, 17.43], [2.82, 1.46, 18.11], [0.94, 8.78, 18.88], [0.94, 4.31, 19.75], [2.82, 2.56, 20.37], [2.82, 7.04, 21.44], [0.94, 8.78, 22.05], [0.94, 4.3, 22.93], [2.82, 5.94, 23.7], [2.82, 1.45, 24.37], [0.94, 7.5, 24.48], [0.94, 3.01, 25.16], [2.82, 4.65, 25.93], [2.82, 0.17, 26.8], [0.94, 1.92, 27.42], [0.94, 6.39, 28.49], [2.82, 4.65, 29.11], [2.83, 0.19, 29.96], [0.94, 7.54, 30.74], [0.92, 2.98, 31.37], [2.82, 5.92, 31.54], [2.81, 1.39, 32.23], [0.91, 8.7, 33.07], [0.88, 4.53, 33.55], [2.79, 2.8, 34.44], [6.57, 7.04, 7.32], [4.69, 8.74, 8.04], [4.69, 4.22, 8.79], [6.57, 5.85, 9.53], [6.57, 1.44, 10.3], [4.69, 7.45, 10.33], [4.69, 3.03, 11.05], [6.57, 4.66, 11.82], [6.57, 0.17, 12.7], [4.69, 1.92, 13.32], [4.69, 6.39, 14.38], [6.57, 4.65, 15.0], [6.57, 0.18, 15.88], [4.69, 7.49, 16.64], [4.69, 3.02, 17.32], [6.57, 5.93, 17.43], [6.57, 1.46, 18.11], [4.69, 8.78, 18.88], [4.69, 4.31, 19.75], [6.57, 2.56, 20.37], [6.57, 7.04, 21.44], [4.69, 8.78, 22.05], [4.69, 4.3, 22.93], [6.57, 5.94, 23.7], [6.57, 1.45, 24.37], [4.69, 7.5, 24.48], [4.69, 3.01, 25.16], [6.57, 4.65, 25.93], [6.57, 0.17, 26.8], [4.69, 1.92, 27.42], [4.69, 6.39, 28.49], [6.57, 4.65, 29.11], [6.55, 0.2, 29.98], [4.69, 7.53, 30.74], [4.69, 3.02, 31.4], [6.57, 5.92, 31.53], [6.56, 1.43, 32.26], [4.71, 8.72, 33.07], [4.68, 4.52, 33.56], [6.54, 2.8, 34.44], [4.62, 0.4, 48.7], [3.4, 7.11, 47.33], [5.64, 7.14, 45.21], [4.44, 0.43, 43.56], [3.19, 7.14, 41.78], [5.8, 7.15, 40.02], [4.46, 0.3, 37.91], [3.06, 7.14, 35.9], [4.62, 4.88, 48.7], [3.4, 2.64, 47.33], [5.64, 2.67, 45.21], [4.44, 4.9, 43.56], [3.19, 2.67, 41.78], [5.68, 2.64, 39.97], [4.47, 5.08, 38.08], [3.26, 2.7, 36.96], [0.87, 2.64, 48.7], [7.16, 0.4, 47.33], [1.88, 0.43, 45.21], [0.68, 2.67, 43.56], [6.94, 0.43, 41.78], [2.01, 0.41, 39.97], [0.64, 2.71, 38.14], [7.11, 0.37, 36.01], [0.87, 7.11, 48.7], [7.16, 4.87, 47.33], [1.88, 4.91, 45.21], [0.68, 7.14, 43.56], [6.94, 4.9, 41.78], [1.94, 4.95, 39.99], [0.79, 7.17, 38.23], [7.02, 5.08, 36.43]], "largest_force_eV_per_A": 0.06}, "run_times": ["structure search with the learned potential PET-MAD and D3 (112 atoms): 155 s on 16 vCPUs (Intel Xeon).", "r²SCAN+rVV10 potentials and edges of a bulk crystal in our DFT code (20 atoms): 20 s on 16 vCPUs (AMD EPYC).", "HSE06 band edges of a bulk crystal in our DFT code (20 atoms): 7 s on 60 vCPUs (AMD EPYC).", "r²SCAN+rVV10 relaxation of a slab in our DFT code, 5 runs (32 to 112 atoms): 19 to 203 s each on 16 vCPUs (AMD EPYC, Intel Xeon).", "r²SCAN+rVV10 single point of a slab in our DFT code, 5 runs (32 to 112 atoms): 22 to 231 s each on 16 vCPUs (AMD EPYC, Intel Xeon)."]}